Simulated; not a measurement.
{"series": "Ordered monolayers: R–SH → RS* + H*; bare Cu₂O(111); 3.23 molecules per nm²", "what_changes": "the tail", "about": "These values are gathered from the members' own records, and the series may have further members that aren't given here. A pair of members is compared in the methods that have both. The methods disagree on it if two put it in opposite orders, each by more than any stated margin, and it's otherwise too close to tell if one is within that margin. Signs are counted likewise. A percentage is null where the mean size is within the margin. Agreement between methods doesn't show that they're right.", "quantities": [{"quantity": "the energy of the equation, per molecule, in eV", "methods_and_checks": ["Plane-wave PAW DFT in VASP 6.6.1, at 0 K with no vibrations. rev-vdW-DF2 relaxed the structures, and r²SCAN+rVV10, optB88-vdW and BEEF-vdW are single points on those. These calculations missed our marks against measured monolayers, as their changes of work function are off by 69 to 87%, mostly too negative, and their energies are unchecked. A second, harder search of 55 random layers found a packing over 0.1 eV lower for 3 of them, by up to 0.3 eV (16%). It moved their changes of work function, which depend strongly on the packing, by about 0.14 eV (12%) on average, and by up to 1.6 eV."], "members": [{"member": "R = ethyl", "note": "One of the face's Cu has moved by 1.8 Å under the layer, and the values include that change of the face.", "rev-vdW-DF2": -1.78, "r²SCAN+rVV10": -1.98, "optB88-vdW": -1.86, "BEEF-vdW": -1.49}, {"member": "R = butyl", "note": "One of the face's Cu has moved by 1.4 Å under the layer, and the values include that change of the face.", "rev-vdW-DF2": -1.94, "r²SCAN+rVV10": -2.15, "optB88-vdW": -2.09, "BEEF-vdW": -1.7}, {"member": "R = 1H,1H,2H,2H-perfluorohexyl", "note": "One of the face's Cu has moved by 1.7 Å under the layer, and the values include that change of the face.", "rev-vdW-DF2": -2.12, "r²SCAN+rVV10": -2.44, "optB88-vdW": -2.42, "BEEF-vdW": -1.94}, {"member": "R = pentafluorophenyl", "note": "The molecules have pulled 1 Cu a cell out of the face, so they may go on to etch it.", "rev-vdW-DF2": -2.14, "r²SCAN+rVV10": -2.46, "optB88-vdW": -2.36, "BEEF-vdW": -1.88}, {"member": "R = phenyl", "note": "One of the face's Cu has moved by 1.6 Å under the layer, and the values include that change of the face.", "rev-vdW-DF2": -2.07, "r²SCAN+rVV10": -2.33, "optB88-vdW": -2.23, "BEEF-vdW": -1.72}, {"member": "R = benzyl", "note": "One of the face's Cu has moved by 1.4 Å under the layer, and the values include that change of the face.", "rev-vdW-DF2": -2.04, "r²SCAN+rVV10": -2.3, "optB88-vdW": -2.23, "BEEF-vdW": -1.73}, {"member": "R = octyl", "note": "One of the face's Cu has moved by 1.5 Å under the layer, and the values include that change of the face.", "rev-vdW-DF2": -2.24, "r²SCAN+rVV10": -2.43, "optB88-vdW": -2.52, "BEEF-vdW": -1.98}, {"member": "R = 1H,1H,2H,2H-perfluorodecyl", "note": "One of the face's Cu has moved by 1.8 Å under the layer, and the values include that change of the face.", "rev-vdW-DF2": -2.37, "r²SCAN+rVV10": -2.77, "optB88-vdW": -2.91, "BEEF-vdW": -2.35}, {"member": "R = 11-aminoundecyl", "note": "One of the face's Cu has moved by 1.6 Å under the layer, and the values include that change of the face.", "rev-vdW-DF2": -2.55, "r²SCAN+rVV10": -2.75, "optB88-vdW": -2.95, "BEEF-vdW": -2.23}, {"member": "R = 11-hydroxyundecyl", "note": "One of the face's Cu has moved by 1.7 Å under the layer, and the values include that change of the face.", "rev-vdW-DF2": -2.54, "r²SCAN+rVV10": -2.73, "optB88-vdW": -2.93, "BEEF-vdW": -2.25}, {"member": "R = undec-10-enyl", "note": "One of the face's Cu has moved by 1.4 Å under the layer, and the values include that change of the face.", "rev-vdW-DF2": -2.42, "r²SCAN+rVV10": -2.62, "optB88-vdW": -2.79, "BEEF-vdW": -2.17}, {"member": "R = undecyl", "note": "One of the face's Cu has moved by 1.7 Å under the layer, and the values include that change of the face.", "rev-vdW-DF2": -2.49, "r²SCAN+rVV10": -2.66, "optB88-vdW": -2.86, "BEEF-vdW": -2.24}, {"member": "R = 12,12,12-trifluorododecyl", "note": "One of the face's Cu has moved by 1.7 Å under the layer, and the values include that change of the face.", "rev-vdW-DF2": -2.62, "r²SCAN+rVV10": -2.8, "optB88-vdW": -3.05, "BEEF-vdW": -2.39}, {"member": "R = biphenyl-4-yl", "note": "One of the face's Cu has moved by 1.5 Å under the layer, and the values include that change of the face.", "rev-vdW-DF2": -2.47, "r²SCAN+rVV10": -2.76, "optB88-vdW": -2.76, "BEEF-vdW": -1.99}, {"member": "R = dodecyl", "note": "One of the face's Cu has moved by 1.6 Å under the layer, and the values include that change of the face.", "rev-vdW-DF2": -2.54, "r²SCAN+rVV10": -2.73, "optB88-vdW": -2.95, "BEEF-vdW": -2.23}], "agreement": {"margin": 0.1, "all methods": {"on_each_member's_sign": {"agree": 15, "disagree": 0}, "on_each_pair's_order": {"agree": 66, "disagree": 4, "too_close_to_tell": 35}}, "r²SCAN+rVV10 against rev-vdW-DF2": {"on_each_member's_sign": {"agree": 15, "disagree": 0}, "on_each_pair's_order": {"agree": 72, "disagree": 1, "too_close_to_tell": 32}, "mean_difference": -0.239, "mean_absolute_difference_as_percent_of_the_mean_size": 10.4, "mean_absolute_difference_in_changes_between_members_as_percent_of_their_mean_size": 24.2}, "optB88-vdW against rev-vdW-DF2": {"on_each_member's_sign": {"agree": 15, "disagree": 0}, "on_each_pair's_order": {"agree": 75, "disagree": 0, "too_close_to_tell": 30}, "mean_difference": -0.305, "mean_absolute_difference_as_percent_of_the_mean_size": 13.3, "mean_absolute_difference_in_changes_between_members_as_percent_of_their_mean_size": 48.9}, "BEEF-vdW against rev-vdW-DF2": {"on_each_member's_sign": {"agree": 15, "disagree": 0}, "on_each_pair's_order": {"agree": 68, "disagree": 3, "too_close_to_tell": 34}, "mean_difference": 0.269, "mean_absolute_difference_as_percent_of_the_mean_size": 11.8, "mean_absolute_difference_in_changes_between_members_as_percent_of_their_mean_size": 33.1}}}, {"quantity": "the change of work function, in eV", "methods_and_checks": ["Plane-wave PAW DFT in VASP 6.6.1, at 0 K with no vibrations. rev-vdW-DF2 relaxed the structures, and r²SCAN+rVV10, optB88-vdW and BEEF-vdW are single points on those. These calculations missed our marks against measured monolayers, as their changes of work function are off by 69 to 87%, mostly too negative, and their energies are unchecked. A second, harder search of 55 random layers found a packing over 0.1 eV lower for 3 of them, by up to 0.3 eV (16%). It moved their changes of work function, which depend strongly on the packing, by about 0.14 eV (12%) on average, and by up to 1.6 eV."], "members": [{"member": "R = ethyl", "note": "One of the face's Cu has moved by 1.8 Å under the layer, and the values include that change of the face.", "rev-vdW-DF2": -0.7, "r²SCAN+rVV10": -0.67, "optB88-vdW": -0.7, "BEEF-vdW": -0.58}, {"member": "R = butyl", "note": "One of the face's Cu has moved by 1.4 Å under the layer, and the values include that change of the face.", "rev-vdW-DF2": -1.23, "r²SCAN+rVV10": -1.21, "optB88-vdW": -1.23, "BEEF-vdW": -1.12}, {"member": "R = 1H,1H,2H,2H-perfluorohexyl", "note": "One of the face's Cu has moved by 1.7 Å under the layer, and the values include that change of the face.", "rev-vdW-DF2": -0.52, "r²SCAN+rVV10": -0.49, "optB88-vdW": -0.52, "BEEF-vdW": -0.4}, {"member": "R = pentafluorophenyl", "note": "The molecules have pulled 1 Cu a cell out of the face, so they may go on to etch it.", "rev-vdW-DF2": 0.09, "r²SCAN+rVV10": 0.05, "optB88-vdW": 0.1, "BEEF-vdW": 0.21}, {"member": "R = phenyl", "note": "One of the face's Cu has moved by 1.6 Å under the layer, and the values include that change of the face.", "rev-vdW-DF2": -1.12, "r²SCAN+rVV10": -1.1, "optB88-vdW": -1.13, "BEEF-vdW": -1.01}, {"member": "R = benzyl", "note": "One of the face's Cu has moved by 1.4 Å under the layer, and the values include that change of the face.", "rev-vdW-DF2": -1.13, "r²SCAN+rVV10": -1.11, "optB88-vdW": -1.14, "BEEF-vdW": -1.01}, {"member": "R = octyl", "note": "One of the face's Cu has moved by 1.5 Å under the layer, and the values include that change of the face.", "rev-vdW-DF2": -1.18, "r²SCAN+rVV10": -1.15, "optB88-vdW": -1.18, "BEEF-vdW": -1.06}, {"member": "R = 1H,1H,2H,2H-perfluorodecyl", "note": "One of the face's Cu has moved by 1.8 Å under the layer, and the values include that change of the face.", "rev-vdW-DF2": -0.43, "r²SCAN+rVV10": -0.41, "optB88-vdW": -0.43, "BEEF-vdW": -0.31}, {"member": "R = 11-aminoundecyl", "note": "One of the face's Cu has moved by 1.6 Å under the layer, and the values include that change of the face.", "rev-vdW-DF2": -0.99, "r²SCAN+rVV10": -0.98, "optB88-vdW": -0.99, "BEEF-vdW": -0.89}, {"member": "R = 11-hydroxyundecyl", "note": "One of the face's Cu has moved by 1.7 Å under the layer, and the values include that change of the face.", "rev-vdW-DF2": -1.56, "r²SCAN+rVV10": -1.55, "optB88-vdW": -1.56, "BEEF-vdW": -1.44}, {"member": "R = undec-10-enyl", "note": "One of the face's Cu has moved by 1.4 Å under the layer, and the values include that change of the face.", "rev-vdW-DF2": -1.05, "r²SCAN+rVV10": -1.02, "optB88-vdW": -1.05, "BEEF-vdW": -0.93}, {"member": "R = undecyl", "note": "One of the face's Cu has moved by 1.7 Å under the layer, and the values include that change of the face.", "rev-vdW-DF2": -1.28, "r²SCAN+rVV10": -1.25, "optB88-vdW": -1.28, "BEEF-vdW": -1.16}, {"member": "R = 12,12,12-trifluorododecyl", "note": "One of the face's Cu has moved by 1.7 Å under the layer, and the values include that change of the face.", "rev-vdW-DF2": -0.42, "r²SCAN+rVV10": -0.38, "optB88-vdW": -0.41, "BEEF-vdW": -0.3}, {"member": "R = biphenyl-4-yl", "note": "One of the face's Cu has moved by 1.5 Å under the layer, and the values include that change of the face.", "rev-vdW-DF2": -1.12, "r²SCAN+rVV10": -1.1, "optB88-vdW": -1.13, "BEEF-vdW": -1.01}, {"member": "R = dodecyl", "note": "One of the face's Cu has moved by 1.6 Å under the layer, and the values include that change of the face.", "rev-vdW-DF2": -1.24, "r²SCAN+rVV10": -1.22, "optB88-vdW": -1.24, "BEEF-vdW": -1.13}], "agreement": {"margin": 0.3, "all methods": {"on_each_member's_sign": {"agree": 13, "disagree": 0, "too_close_to_tell": 2}, "on_each_pair's_order": {"agree": 61, "disagree": 0, "too_close_to_tell": 44}}, "r²SCAN+rVV10 against rev-vdW-DF2": {"on_each_member's_sign": {"agree": 14, "disagree": 0, "too_close_to_tell": 1}, "on_each_pair's_order": {"agree": 61, "disagree": 0, "too_close_to_tell": 44}, "mean_difference": 0.0193, "mean_absolute_difference_as_percent_of_the_mean_size": 2.6, "mean_absolute_difference_in_changes_between_members_as_percent_of_their_mean_size": 3.4}, "optB88-vdW against rev-vdW-DF2": {"on_each_member's_sign": {"agree": 14, "disagree": 0, "too_close_to_tell": 1}, "on_each_pair's_order": {"agree": 61, "disagree": 0, "too_close_to_tell": 44}, "mean_difference": -0.000667, "mean_absolute_difference_as_percent_of_the_mean_size": 0.4, "mean_absolute_difference_in_changes_between_members_as_percent_of_their_mean_size": 1.2}, "BEEF-vdW against rev-vdW-DF2": {"on_each_member's_sign": {"agree": 13, "disagree": 0, "too_close_to_tell": 2}, "on_each_pair's_order": {"agree": 61, "disagree": 0, "too_close_to_tell": 44}, "mean_difference": 0.116, "mean_absolute_difference_as_percent_of_the_mean_size": 12.4, "mean_absolute_difference_in_changes_between_members_as_percent_of_their_mean_size": 1.3}}}]}